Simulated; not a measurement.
{"material": "Fd-3m Si(110) on Ia-3 Gd₂O₃(110)", "family": "junctions of semiconductors and insulators", "design": {"substrate": "Gd2O3", "film": "Si", "fit": 1}, "method": "One abrupt interface between two stoichiometric slabs in vacuum, at 0 K, with the film strained to the substrate. Indices are on the axes of each space group's standard setting. Each crystal was relaxed beforehand in r²SCAN+rVV10 in VASP. The learned potential PET-MAD ranked its faces and endings, and with D3 chose the arrangement, and but for magnetic metals and some other magnets set the film's thinning and inner displacements and each slab's far face, which DFT holds as they are. r²SCAN+rVV10 in our DFT code (PAW, 480 eV, dipole correction) relaxed up to 6 Å on each side of the interface, and the same atoms of each slab alone, for up to three pairs of endings. The values are those of the pair with the highest work of separation less the cost of its two cuts, which is the potential's less what the bare slabs gain in DFT. Band edges are those of the unstrained bulk crystals in HSE06, plus any spin–orbit shift from r²SCAN in VASP, lined up by the atoms' potentials in each slab's middle, and followed to the interface along any field there.", "check_against_measurements": {"summary": "The valence offsets were compared with published measurements on 103 pairs, whatever face was measured, and the conduction offsets on 40, many of them derived from measured gaps. They were 0.91 and 0.93 eV off (root mean square). Half of the valence offsets were within 0.38 eV, but 19 missed by over 1 eV, and the worst by 3.9 eV. Sorted afterwards, those with a face that is said to be made neutral by a partly filled plane, or with a warning of a field, did no better than predicting no change, and those with a gap of over 6 eV were about 1.2 eV off. The work and the dipole are unchecked. About a fifth of the library was added after this comparison: most of its magnets, ordered alloys and semimetals, every crystal of over 24 atoms, and those with Pr, Nd or a noble gas.", "properties": {"valence offset": {"bar": "missed, with a mean error in a change of 0.92 eV, against a bar of 0.35 and 1.76 for predicting no change", "least_change_taken_as_resolved": "0.95 eV"}, "conduction offset": {"bar": "missed, with a mean error in a change of 0.70 eV, against a bar of 0.35 and 1.42 for predicting no change", "least_change_taken_as_resolved": "0.95 eV"}}}, "known_limit": "Where our DFT code holds a lanthanide's 4f shell in the core, it uses pslibrary's PAW files with an added f projector. That projector was set by agreement with VASP, so a repeat in VASP isn't wholly independent. Our DFT code often warns that a k-mesh, which is shifted off Γ, lacks the crystal's symmetry. For 107 bulk crystals with that warning, the HSE06 gaps were within 0.1 eV of VASP's. Its effect on the slabs is untested.", "warnings": ["The 4f electrons of Gd are held in the core, as for a trivalent atom, by pslibrary's PAW files with an added f projector that was set by agreement with VASP.", "Only those faces of Gd₂O₃ that have small cells were tried, so it may have one of lower energy.", "Nothing tests how far the two crystals would react in time, or whether this interface could be grown. Other faces, endings or oxygen contents can give very different values."], "caution": "Some of these results are doubtful; see the notes after them.", "substrate": {"formula": "Gd2O3", "space_group": "Ia-3", "lattice_lengths_A": [10.717, 10.717, 10.717], "face": "(110)", "cells_in_the_ending": 1, "outer_planes_before_relaxing": "Gd₃O₃, GdO₃ at 0.4 Å, GdO₃ at 1.9 Å, Gd₃O₂ at 2.2 Å", "on_the_relaxed_bare_face": "each element's outermost atom lies at a depth of 0.0 Å for O and 0.0 Å for Gd", "hse06_gap_eV": 5.39, "r2scan_rvv10_gap_without_spin_orbit_coupling_eV": 4.34, "spin_orbit_coupling_included": true, "bare_ionisation_energy_eV": 5.69, "bare_electron_affinity_eV": 0.29}, "film": {"formula": "Si", "space_group": "Fd-3m", "lattice_lengths_A": [5.431, 5.431, 5.431], "face": "(110)", "cells_in_the_ending": 1, "outer_planes_before_relaxing": "Si₂, Si₂ at 1.9 Å", "note": "The lattice lengths are the unstrained crystal's, and the bare levels the strained film's.", "hse06_gap_eV": 1.12, "r2scan_rvv10_gap_without_spin_orbit_coupling_eV": 0.72, "spin_orbit_coupling_included": false, "bare_ionisation_energy_eV": 5.51, "bare_electron_affinity_eV": 4.39}, "fit": "4 cells of Si(110) on 1 of Gd₂O₃(110), with [1-11] along [1-1-1], in 81.2 Å² and 204 atoms; the film is strained by −1.3% and −1.3% in the plane and +0.9% along its normal", "values": {"valence_offset_eV": 3.71, "conduction_offset_eV": -0.56, "work_of_separation_J_per_m2": 2.04, "shortest_distance_across_A": 1.71, "interface_dipole_eV": 3.53, "alignment": "straddling (type I), with the lower conduction edge in Si and the higher valence edge in Si"}, "standard_errors": {"work_of_separation_J_per_m2": 0.02, "valence_offset_eV": 0.25, "conduction_offset_eV": 0.25, "interface_dipole_eV": 0.35, "shortest_distance_across_A": 0.02}, "definitions": {"valence_offset_eV": "The film's valence edge less the substrate's.", "conduction_offset_eV": "The film's conduction edge less the substrate's.", "work_of_separation_J_per_m2": "The energy to part the interface into two relaxed slabs, with the film still strained.", "shortest_distance_across_A": "The shortest distance between an atom of the substrate and one of the film.", "interface_dipole_eV": "How far joining raises the film's levels against the substrate's, from where a common vacuum level puts them.", "standard_errors": "Rough allowances for tied endings, a field in a slab, charge in r²SCAN's bands or a semimetal's gap on the k-mesh. They aren't statistical, and leave out the method's own error."}, "search": ["the learned potential PET-MAD, with D3's dispersion, relaxed 32 placings of 2 pairs of endings, and has a work of separation of 2.08 J/m² for this one", "Gd₂O₃ ends, before relaxing and in one cell of its face, in Gd₃O₃, GdO₃ at 0.4 Å, GdO₃ at 1.9 Å, Gd₃O₂ at 2.2 Å", "Si ends, before relaxing and in one cell of its face, in Si₂, Si₂ at 1.9 Å", "the far face of Si, away from the interface, is capped with hydrogen, which the count of atoms includes", "the potential has no spin, and was given Y in place of Gd"], "other_endings": ["in the same DFT with Gd₂O₃ ending in GdO₃, Gd₃O₂ at 0.4 Å, O at 0.6 Å, Gd₃O₃ at 2.1 Å, which ranks 0.03 J/m² behind: valence offset +3.21 eV, conduction offset −1.06 eV, dipole +2.82 eV and work of separation 2.01 J/m², with a bare ionisation energy of 5.90 eV for Gd₂O₃ and Si–O nearest across (its joined cell's furthest atom, of O, moved 0.50 Å; less sure, for next to no gap in the joined cell and states deep in a bare slab's gap)", "another pair of endings ties with the first, in this ranking or in the potential's alone, so its values could have come first"], "bonding": "shortest distance across 1.71 Å (Si–O, the film's atom first); contacts within 1.17 times their covalent radii and 0.7 Å of both atoms' shortest: Si–O 4.9 per nm² at 1.71–1.77 Å, Si–Gd 6.2 per nm² at 2.84–3.51 Å", "structure": {"cell_A": [[9.281, 0.0, 0.0], [-3.094, 8.75, 0.0], [0.0, 0.0, 56.0]], "symbols": "O Gd O O Gd Gd O O Gd O Gd O O O Gd Gd O O O Gd O Gd O O Gd Gd O O Gd O Gd O O O Gd Gd O O O Gd O Gd O O Gd Gd O O Gd O Gd O O O Gd Gd O O O Gd O Gd O O Gd Gd O O Gd O Gd O O O Gd Gd O O O Gd O Gd O O Gd Gd O O Gd O Gd O O O Gd Gd O O O Gd Si Si Si Si Si Si Si Si Si Si Si Si Si Si Si Si Si Si Si Si Si Si Si Si H H Si Si Si Si Si Si Si Si Si Si Si Si Si Si Si Si Si Si Si Si Si Si Si Si H H Si Si Si Si Si Si Si Si Si Si Si Si Si Si Si Si Si Si Si Si Si Si Si Si H H Si Si Si Si Si Si Si Si Si Si Si Si Si Si Si Si Si Si Si Si Si Si Si Si H H", "substrate_atoms": 100, "positions_from_the_learned_potential_A": [[0.88, 4.3, 7.28], [4.34, 0.21, 7.48], [3.85, 2.33, 7.34], [6.72, 5.98, 7.51], [1.56, 2.26, 7.65], [4.66, 6.6, 7.67], [2.48, 7.08, 7.56], [-0.64, 2.02, 7.85], [-1.24, 4.23, 7.81], [2.29, 0.02, 7.88], [1.75, 5.41, 8.97], [5.31, 7.93, 9.18], [5.32, 0.85, 9.26], [4.09, 5.29, 9.25], [4.47, 3.04, 9.35], [-1.75, 7.35, 9.26], [6.68, 3.42, 9.48], [2.13, 3.16, 9.55], [-0.47, 5.47, 9.49], [7.56, 1.28, 9.58], [-0.74, 8.64, 10.89], [4.43, 6.73, 11.02], [2.1, 6.54, 10.97], [-0.47, 2.34, 11.15], [-1.54, 4.38, 11.23], [4.63, 0.0, 11.25], [6.66, 6.42, 11.29], [4.1, 2.22, 11.47], [1.75, 2.04, 11.46], [6.93, 0.08, 11.55], [-1.35, 7.52, 12.83], [6.68, 3.27, 12.9], [4.1, 5.64, 12.92], [-0.49, 5.32, 13.0], [1.74, 5.74, 13.07], [7.93, 1.37, 13.07], [2.08, 3.5, 13.14], [0.86, 7.94, 13.22], [0.86, 0.82, 13.24], [4.45, 3.42, 13.31], [3.95, 8.74, 14.65], [7.54, 4.51, 14.73], [-2.35, 6.8, 14.74], [3.83, 1.87, 14.87], [4.64, 6.56, 14.97], [1.55, 2.19, 14.97], [-0.74, 2.5, 15.06], [2.35, 6.32, 15.19], [1.74, 8.61, 15.2], [5.33, 4.38, 15.28], [7.93, 0.96, 16.62], [2.24, 3.55, 16.69], [-0.86, 5.19, 16.71], [1.01, 0.88, 16.79], [-1.74, 7.38, 16.86], [4.45, 3.01, 16.86], [0.49, 7.81, 16.93], [5.18, 7.49, 17.01], [5.7, 1.11, 17.03], [1.35, 5.61, 17.1], [5.45, 4.3, 18.44], [1.35, 2.32, 18.52], [8.27, 2.14, 18.53], [2.6, 6.7, 18.66], [4.64, 0.0, 18.75], [-1.55, 4.38, 18.75], [3.58, 2.05, 18.85], [-2.08, 6.61, 18.98], [4.83, 6.43, 18.99], [0.74, 4.45, 19.07], [4.82, 3.14, 20.39], [0.46, 7.67, 20.49], [1.02, 1.26, 20.48], [5.68, 0.94, 20.6], [7.9, 1.34, 20.55], [1.73, 5.75, 20.57], [5.18, 7.88, 20.7], [7.08, 3.55, 20.74], [3.94, 5.21, 20.75], [-1.78, 7.8, 20.81], [0.82, 4.35, 22.22], [4.35, 0.13, 22.25], [3.72, 2.32, 22.25], [6.88, 6.25, 22.44], [1.51, 2.15, 22.49], [4.56, 6.51, 22.44], [2.33, 6.97, 22.55], [8.61, 1.77, 22.66], [-1.42, 4.21, 22.66], [-0.95, 8.69, 22.81], [1.76, 5.36, 24.03], [5.25, 7.8, 24.61], [5.16, 0.84, 24.59], [3.82, 5.0, 23.67], [4.43, 3.09, 24.3], [-1.82, 7.36, 24.29], [6.43, 2.99, 23.6], [2.09, 3.15, 24.68], [-0.6, 5.5, 24.72], [7.4, 1.21, 24.32], [4.94, 3.83, 47.52], [2.61, 3.82, 47.52], [4.94, 7.11, 45.6], [5.7, 4.91, 45.6], [4.94, 3.83, 43.67], [2.61, 3.82, 43.67], [4.94, 7.11, 41.74], [5.7, 4.91, 41.74], [4.94, 3.83, 39.8], [2.61, 3.81, 39.8], [4.94, 7.11, 37.86], [5.7, 4.91, 37.86], [4.94, 3.83, 35.93], [2.61, 3.81, 35.92], [4.94, 7.11, 33.99], [5.7, 4.91, 33.99], [4.94, 3.83, 32.05], [2.61, 3.81, 32.05], [4.95, 7.12, 30.09], [5.7, 4.91, 30.12], [4.98, 3.87, 28.15], [2.64, 3.81, 28.13], [4.85, 7.09, 26.19], [5.78, 4.94, 26.23], [5.45, 4.56, 48.72], [2.1, 3.1, 48.72], [8.03, 1.64, 47.52], [5.71, 1.64, 47.52], [-1.25, 4.93, 45.6], [-0.48, 2.72, 45.6], [8.03, 1.64, 43.67], [5.7, 1.63, 43.67], [-1.25, 4.92, 41.74], [-0.48, 2.72, 41.74], [8.03, 1.64, 39.8], [5.7, 1.63, 39.8], [-1.25, 4.92, 37.86], [-0.48, 2.72, 37.86], [8.03, 1.64, 35.93], [5.7, 1.63, 35.92], [-1.25, 4.92, 33.99], [-0.48, 2.72, 33.99], [8.03, 1.64, 32.05], [5.7, 1.63, 32.05], [-1.25, 4.92, 30.1], [-0.48, 2.73, 30.14], [7.99, 1.64, 28.25], [5.67, 1.63, 28.07], [-1.16, 4.89, 26.25], [-0.55, 2.67, 26.33], [-0.74, 2.37, 48.72], [5.19, 0.91, 48.72], [1.84, 6.02, 47.52], [-0.48, 6.01, 47.52], [4.94, 0.55, 45.6], [2.61, 7.1, 45.6], [1.84, 6.02, 43.67], [-0.48, 6.0, 43.67], [4.94, 0.55, 41.74], [2.61, 7.09, 41.74], [1.84, 6.02, 39.8], [-0.48, 6.0, 39.8], [4.94, 0.55, 37.86], [2.61, 7.09, 37.86], [1.84, 6.02, 35.93], [-0.48, 6.0, 35.92], [4.94, 0.55, 33.99], [2.61, 7.09, 33.99], [1.84, 6.02, 32.05], [-0.48, 6.0, 32.05], [4.94, 0.57, 30.07], [2.63, 7.12, 30.16], [1.88, 6.0, 28.28], [-0.44, 6.02, 28.19], [4.79, 0.34, 26.2], [2.54, 6.97, 26.31], [2.36, 6.74, 48.72], [-1.0, 5.28, 48.72], [-1.25, 8.2, 47.52], [5.71, 8.2, 47.52], [1.85, 2.74, 45.6], [2.61, 0.54, 45.6], [-1.25, 8.2, 43.67], [5.7, 8.19, 43.67], [1.84, 2.73, 41.74], [2.61, 0.53, 41.74], [-1.25, 8.2, 39.8], [5.7, 8.19, 39.8], [1.84, 2.73, 37.86], [2.61, 0.53, 37.86], [-1.25, 8.2, 35.93], [5.7, 8.19, 35.92], [1.84, 2.73, 33.99], [2.61, 0.53, 33.99], [-1.25, 8.2, 32.05], [5.7, 8.19, 32.05], [1.86, 2.74, 30.08], [2.61, 0.54, 30.15], [-1.26, 8.2, 28.25], [5.69, 8.2, 28.13], [1.74, 2.6, 26.26], [2.48, 0.41, 26.28], [2.36, 0.18, 48.72], [5.19, 7.47, 48.72]], "relaxed_positions_A": [[0.88, 4.3, 7.28], [4.34, 0.21, 7.48], [3.85, 2.33, 7.34], [6.72, 5.98, 7.51], [1.56, 2.26, 7.65], [4.66, 6.6, 7.67], [2.48, 7.08, 7.56], [-0.64, 2.02, 7.85], [-1.24, 4.23, 7.81], [2.29, 0.02, 7.88], [1.75, 5.41, 8.97], [5.31, 7.93, 9.18], [5.32, 0.85, 9.26], [4.09, 5.29, 9.25], [4.47, 3.04, 9.35], [-1.75, 7.35, 9.26], [6.68, 3.42, 9.48], [2.13, 3.16, 9.55], [-0.47, 5.47, 9.49], [7.56, 1.28, 9.58], [-0.74, 8.64, 10.89], [4.43, 6.73, 11.02], [2.1, 6.54, 10.97], [-0.47, 2.34, 11.15], [-1.54, 4.38, 11.23], [4.63, 0.0, 11.25], [6.66, 6.42, 11.29], [4.1, 2.22, 11.47], [1.75, 2.04, 11.46], [6.93, 0.08, 11.55], [-1.35, 7.52, 12.83], [6.68, 3.27, 12.9], [4.1, 5.64, 12.92], [-0.49, 5.32, 13.0], [1.74, 5.74, 13.07], [7.93, 1.37, 13.07], [2.08, 3.5, 13.14], [0.86, 7.94, 13.22], [0.86, 0.82, 13.24], [4.45, 3.42, 13.31], [3.95, 8.74, 14.65], [7.54, 4.51, 14.73], [-2.35, 6.8, 14.74], [3.83, 1.87, 14.87], [4.64, 6.56, 14.97], [1.55, 2.19, 14.97], [-0.74, 2.5, 15.06], [2.35, 6.32, 15.19], [1.74, 8.61, 15.2], [5.33, 4.38, 15.28], [7.93, 0.96, 16.62], [2.24, 3.55, 16.69], [-0.86, 5.19, 16.71], [1.01, 0.88, 16.79], [-1.74, 7.38, 16.86], [4.45, 3.01, 16.86], [0.49, 7.81, 16.93], [5.18, 7.49, 17.01], [5.7, 1.11, 17.03], [1.35, 5.61, 17.1], [5.45, 4.3, 18.44], [1.35, 2.32, 18.52], [8.27, 2.14, 18.53], [2.6, 6.7, 18.66], [4.64, 0.0, 18.75], [-1.55, 4.38, 18.75], [3.58, 2.05, 18.85], [-2.08, 6.61, 18.98], [4.83, 6.43, 18.99], [0.74, 4.45, 19.07], [4.83, 3.14, 20.48], [0.48, 7.67, 20.52], [1.01, 1.27, 20.51], [5.68, 0.94, 20.6], [7.91, 1.35, 20.62], [1.72, 5.74, 20.64], [5.18, 7.87, 20.7], [7.09, 3.57, 20.77], [3.93, 5.22, 20.78], [-1.77, 7.79, 20.88], [0.77, 4.35, 22.26], [4.38, 0.16, 22.33], [3.7, 2.33, 22.28], [6.88, 6.26, 22.5], [1.5, 2.16, 22.58], [4.56, 6.53, 22.53], [2.31, 6.95, 22.61], [8.59, 1.7, 22.77], [-1.48, 4.19, 22.78], [-0.93, 8.68, 22.89], [1.72, 5.36, 24.12], [5.24, 7.74, 24.7], [5.1, 0.78, 24.67], [3.8, 4.94, 23.7], [4.4, 3.06, 24.47], [-1.81, 7.37, 24.42], [6.32, 2.84, 23.51], [2.04, 3.15, 24.75], [-0.62, 5.49, 24.82], [7.36, 1.13, 24.45], [4.92, 3.83, 47.61], [2.6, 3.83, 47.61], [4.93, 7.12, 45.68], [5.69, 4.92, 45.68], [4.92, 3.83, 43.75], [2.6, 3.82, 43.75], [4.92, 7.12, 41.82], [5.69, 4.91, 41.82], [4.92, 3.83, 39.89], [2.6, 3.82, 39.88], [4.92, 7.12, 37.95], [5.69, 4.91, 37.95], [4.92, 3.83, 36.01], [2.6, 3.82, 36.01], [4.92, 7.12, 34.07], [5.69, 4.91, 34.07], [4.92, 3.83, 32.13], [2.6, 3.82, 32.13], [4.93, 7.12, 30.18], [5.68, 4.91, 30.2], [4.97, 3.87, 28.23], [2.62, 3.82, 28.18], [4.84, 7.06, 26.29], [5.77, 4.93, 26.29], [5.44, 4.56, 48.81], [2.08, 3.1, 48.81], [8.02, 1.65, 47.61], [5.69, 1.64, 47.61], [-1.26, 4.93, 45.68], [-0.5, 2.73, 45.68], [8.02, 1.65, 43.75], [5.69, 1.64, 43.75], [-1.26, 4.93, 41.82], [-0.5, 2.73, 41.82], [8.02, 1.65, 39.89], [5.69, 1.63, 39.88], [-1.26, 4.93, 37.95], [-0.5, 2.73, 37.95], [8.02, 1.65, 36.01], [5.69, 1.63, 36.01], [-1.26, 4.93, 34.07], [-0.5, 2.73, 34.07], [8.02, 1.65, 32.13], [5.69, 1.63, 32.13], [-1.27, 4.93, 30.19], [-0.49, 2.73, 30.22], [7.96, 1.63, 28.33], [5.64, 1.63, 28.13], [-1.18, 4.91, 26.36], [-0.59, 2.69, 26.42], [-0.75, 2.37, 48.81], [5.18, 0.92, 48.81], [1.83, 6.02, 47.61], [-0.49, 6.02, 47.61], [4.93, 0.56, 45.68], [2.6, 7.1, 45.68], [1.83, 6.02, 43.75], [-0.5, 6.01, 43.75], [4.92, 0.55, 41.82], [2.6, 7.1, 41.82], [1.83, 6.02, 39.89], [-0.5, 6.01, 39.88], [4.92, 0.55, 37.95], [2.6, 7.1, 37.95], [1.83, 6.02, 36.01], [-0.5, 6.01, 36.01], [4.92, 0.55, 34.07], [2.6, 7.1, 34.07], [1.83, 6.02, 32.13], [-0.5, 6.01, 32.13], [4.92, 0.58, 30.15], [2.62, 7.13, 30.25], [1.87, 6.0, 28.38], [-0.45, 6.03, 28.28], [4.75, 0.32, 26.29], [2.52, 6.96, 26.4], [2.34, 6.75, 48.81], [-1.01, 5.29, 48.81], [-1.27, 8.21, 47.61], [5.69, 8.21, 47.61], [1.83, 2.74, 45.68], [2.6, 0.54, 45.68], [-1.26, 8.21, 43.75], [5.69, 8.2, 43.75], [1.83, 2.74, 41.82], [2.6, 0.54, 41.82], [-1.26, 8.21, 39.89], [5.69, 8.2, 39.88], [1.83, 2.74, 37.95], [2.6, 0.54, 37.95], [-1.26, 8.21, 36.01], [5.69, 8.2, 36.01], [1.83, 2.74, 34.07], [2.6, 0.54, 34.07], [-1.26, 8.21, 32.13], [5.69, 8.2, 32.13], [1.85, 2.75, 30.16], [2.6, 0.55, 30.24], [-1.29, 8.2, 28.36], [5.67, 8.2, 28.2], [1.7, 2.62, 26.34], [2.45, 0.44, 26.38], [2.34, 0.19, 48.81], [5.18, 7.48, 48.81]], "largest_force_eV_per_A": 0.049}, "notes_on_the_results": {"warnings": ["Alone, the slab of Si has states deep in its gap, as a face that isn't fully reconstructed does. Its bare levels, the dipole and the work may therefore be far from a real surface's, and so may the line-up where the crystals hardly bond.", "The joined cell has rearranged, moving an atom of O in Gd₂O₃ by 1.2 Å, and another search could end elsewhere."]}, "run_times": ["structure search with the learned potential PET-MAD and D3 (204 atoms): 443 s on 16 vCPUs (Intel Xeon).", "r²SCAN+rVV10 potentials and edges of a bulk crystal in our DFT code (40 atoms): 15 s on 16 vCPUs (AMD EPYC).", "HSE06 band edges of a bulk crystal in our DFT code (40 atoms): 206 s on 60 vCPUs (AMD EPYC).", "r²SCAN+rVV10 potentials and edges of a bulk crystal in our DFT code (2 atoms): 5 s on 16 vCPUs (Intel Xeon).", "HSE06 band edges of a bulk crystal in our DFT code (2 atoms): 6 s on 16 vCPUs (Intel Xeon).", "r²SCAN+rVV10 relaxation of a slab in our DFT code, 5 runs (100 to 204 atoms): 244 to 4,044 s each on 16 vCPUs (AMD EPYC, Intel Xeon).", "r²SCAN+rVV10 single point of a slab in our DFT code, 4 runs (100 to 204 atoms): 333 to 5,179 s each on 16 vCPUs (AMD EPYC, Intel Xeon).", "r²SCAN+rVV10 relaxation of a slab in our DFT code (104 atoms): 87 s on 16 vCPUs (AMD EPYC).", "r²SCAN+rVV10 single point of a slab in our DFT code (104 atoms): 127 s on 16 vCPUs (AMD EPYC)."]}